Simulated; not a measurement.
{"formula": "Hf4Pd", "space_group": "I4/mmm", "property": "plasma frequency and Fermi velocity", "method": {"name": "r²SCAN", "program": "The DFT code and BoltzTraP2 26.3.1", "known_error": "In our tests on 28 metals, its plasma frequencies missed the measured ones by 13% in the median and were mostly too high, most of all in the magnets Fe and FeSn, at 1.7 and 2.6 times the measured."}, "notes": ["BoltzTraP2 interpolated the bands from 456 irreducible k-points. The sums over the Fermi surface are at 300 K, without spin–orbit coupling. The plasma frequency is Drude's, unscreened. All electrons are taken to have one mean free path λ, which isn't calculated. Correlations that make electrons heavier are left out."], "values": {"plasma_frequency_eV": 3.59, "rms_fermi_velocity_1e5_m_per_s": 3.35, "resistivity_times_mean_free_path_1e-16_ohm_m2": 13.7, "lowest_plasma_frequency_eV": 3.27, "highest_plasma_frequency_eV": 3.74, "resistivity_times_mean_free_path_along_best_axis_1e-16_ohm_m2": 12.8, "resistivity_times_mean_free_path_along_worst_axis_1e-16_ohm_m2": 15.8}, "structure": {"cell": {"a": 3.21, "c": 20.06}, "sites": [["Hf", "4e", 0, 0, 0.1925], ["Hf", "4e", 0, 0, 0.4118], ["Pd", "2a", 0, 0, 0]], "relaxed_in": "r²SCAN", "starting_structure": "a guess, made by putting other elements into another crystal's structure, and relaxing or resizing it with learned potentials"}, "ground_state": {"method": "r²SCAN", "program": "dft", "energy_above_hull_meV_per_atom": 43, "magnetic_order": "none"}, "notes_on_the_results": {"notes": ["The plasma frequency is 3.74 eV in the ab plane and 3.27 along c, with a root mean square of 3.59. On their own k-mesh, these sums have 0.91 states per eV and atom at the Fermi level.", "The resistivity times λ is 12.8 × 10⁻¹⁶ Ω m² in the ab plane and 15.8 along c, with a harmonic mean of 13.7."]}, "run_times": {"this_property": ["r²SCAN single point with band energies, 4 runs (5 atoms, 576 k-points): from 13 s (bands at 72 k-points) to 27 s (bands at 320 k-points) on 4 vCPUs (AMD EPYC), summing to 85 s.", "r²SCAN single point with band energies (5 atoms, 576 k-points, bands at 456 k-points): 9 s on 16 vCPUs (AMD EPYC).", "BoltzTraP2, band interpolation and Boltzmann transport, 3 runs (5 atoms, 6 bands): from 3 s (72 irreducible k-points) to 5 s (456 irreducible k-points) on 4 vCPUs (AMD EPYC), summing to 13 s.", "Together these used 8.9 vCPU-minutes."]}}